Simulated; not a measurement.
{"material": "P4/nmm BaHI(001) on F-43m GaN(110)", "family": "junctions of semiconductors and insulators", "design": {"substrate": "GaN F-43m", "film": "BaHI", "fit": 1}, "method": "One abrupt interface between two stoichiometric slabs in vacuum, at 0 K, with the film strained to the substrate. Indices are on the axes of each space group's standard setting. Each crystal was relaxed beforehand in r²SCAN+rVV10 in VASP. The learned potential PET-MAD ranked its faces and endings, and with D3 chose the arrangement, and but for magnetic metals and some other magnets set the film's thinning and inner displacements and each slab's far face, which DFT holds as they are. r²SCAN+rVV10 in our DFT code (PAW, 480 eV, dipole correction) relaxed up to 6 Å on each side of the interface, and the same atoms of each slab alone, for up to three pairs of endings. The values are those of the pair with the highest work of separation less the cost of its two cuts, which is the potential's less what the bare slabs gain in DFT. Band edges are those of the unstrained bulk crystals in HSE06, plus any spin–orbit shift from r²SCAN in VASP, lined up by the atoms' potentials in each slab's middle, and followed to the interface along any field there.", "check_against_measurements": {"summary": "The valence offsets were compared with published measurements on 103 pairs, whatever face was measured, and the conduction offsets on 40, many of them derived from measured gaps. They were 0.91 and 0.93 eV off (root mean square). Half of the valence offsets were within 0.38 eV, but 19 missed by over 1 eV, and the worst by 3.9 eV. Sorted afterwards, those with a face that is said to be made neutral by a partly filled plane, or with a warning of a field, did no better than predicting no change, and those with a gap of over 6 eV were about 1.2 eV off. The work and the dipole are unchecked. About a fifth of the library was added after this comparison: most of its magnets, ordered alloys and semimetals, every crystal of over 24 atoms, and those with Pr, Nd or a noble gas.", "properties": {"valence offset": {"bar": "missed, with a mean error in a change of 0.92 eV, against a bar of 0.35 and 1.76 for predicting no change", "least_change_taken_as_resolved": "0.95 eV"}, "conduction offset": {"bar": "missed, with a mean error in a change of 0.70 eV, against a bar of 0.35 and 1.42 for predicting no change", "least_change_taken_as_resolved": "0.95 eV"}}}, "known_limit": "Our DFT code often warns that a k-mesh, which is shifted off Γ, lacks the crystal's symmetry. For 107 bulk crystals with that warning, the HSE06 gaps were within 0.1 eV of VASP's. Its effect on the slabs is untested.", "warnings": ["Nothing tests how far the two crystals would react in time, or whether this interface could be grown. Other faces, endings or oxygen contents can give very different values."], "substrate": {"formula": "GaN", "space_group": "F-43m", "lattice_lengths_A": [4.497, 4.497, 4.497], "face": "(110)", "cells_in_the_ending": 1, "outer_planes_before_relaxing": "GaN, GaN at 1.6 Å", "on_the_relaxed_bare_face": "each element's outermost atom lies at a depth of 0.0 Å for N and 0.2 Å for Ga", "hse06_gap_eV": 3.0, "r2scan_rvv10_gap_without_spin_orbit_coupling_eV": 2.14, "spin_orbit_coupling_included": true, "bare_ionisation_energy_eV": 6.67, "bare_electron_affinity_eV": 3.66}, "film": {"formula": "BaHI", "space_group": "P4/nmm", "lattice_lengths_A": [4.715, 4.715, 7.7], "face": "(001)", "cells_in_the_ending": 1, "outer_planes_before_relaxing": "I, Ba at 1.3 Å, H₂ at 2.6 Å", "on_the_relaxed_bare_face": "each element's outermost atom lies at a depth of 0.0 Å for I, 1.4 Å for Ba and 2.8 Å for H", "note": "The lattice lengths are the unstrained crystal's, and the bare levels the strained film's.", "hse06_gap_eV": 3.49, "r2scan_rvv10_gap_without_spin_orbit_coupling_eV": 3.06, "spin_orbit_coupling_included": true, "bare_ionisation_energy_eV": 6.15, "bare_electron_affinity_eV": 2.66}, "fit": "2 cells of BaHI(001) on 3 of GaN(110), with [100] along [001], in 42.9 Å² and 108 atoms; the film is strained by +1.2% and −4.6% in the plane and +2.6% along its normal", "values": {"valence_offset_eV": -0.01, "conduction_offset_eV": 0.48, "work_of_separation_J_per_m2": 0.54, "shortest_distance_across_A": 2.82, "interface_dipole_eV": -0.53, "alignment": "between types I and II, as the two valence edges are nearly level"}, "standard_errors": {}, "definitions": {"valence_offset_eV": "The film's valence edge less the substrate's.", "conduction_offset_eV": "The film's conduction edge less the substrate's.", "work_of_separation_J_per_m2": "The energy to part the interface into two relaxed slabs, with the film still strained.", "shortest_distance_across_A": "The shortest distance between an atom of the substrate and one of the film.", "interface_dipole_eV": "How far joining raises the film's levels against the substrate's, from where a common vacuum level puts them."}, "search": ["the learned potential PET-MAD, with D3's dispersion, relaxed 32 placings, and has a work of separation of 0.56 J/m² for this one", "GaN ends, before relaxing and in one cell of its face, in GaN, GaN at 1.6 Å", "BaHI ends, before relaxing and in one cell of its face, in I, Ba at 1.3 Å, H₂ at 2.6 Å"], "other_endings": [], "bonding": "shortest distance across 2.82 Å (I–Ga, the film's atom first); contacts within 1.17 times their covalent radii and 0.7 Å of both atoms' shortest: I–Ga 4.7 per nm² at 2.82 Å, Ba–Ga 2.3 per nm² at 3.76 Å", "structure": {"cell_A": [[0.0, 4.497, 0.0], [-9.539, 0.0, 0.0], [0.0, 0.0, 56.0]], "symbols": "Ga N Ga N Ga N Ga N Ga N Ga N Ga N Ga N Ga N Ga N Ga N Ga N Ga N Ga N Ga N Ga N Ga N Ga N Ga N Ga N Ga N Ga N Ga N Ga N Ga N Ga N Ga N Ga N Ga N Ga N Ga N Ga N Ga N Ga N Ga N Ga N I Ba H H Ba I I Ba H H Ba I I Ba H H Ba I I Ba H H Ba I I Ba H H Ba I I Ba H H Ba I", "substrate_atoms": 72, "positions_from_the_learned_potential_A": [[-4.77, 2.47, 7.84], [-3.18, 3.36, 7.61], [-6.36, 0.02, 9.17], [-4.77, 1.12, 9.21], [-4.77, 2.26, 10.82], [-6.36, 3.38, 10.8], [-6.36, 0.0, 12.39], [-4.77, 1.12, 12.39], [-4.77, 2.25, 13.98], [-6.36, 3.37, 13.98], [-3.18, 0.0, 15.57], [-4.77, 1.12, 15.57], [-4.77, 2.25, 17.16], [-3.18, 3.37, 17.16], [-6.36, 0.0, 18.75], [-4.77, 1.12, 18.75], [-4.77, 2.24, 20.35], [-6.36, 3.37, 20.34], [-6.35, 0.0, 21.92], [-4.77, 1.14, 21.97], [-4.77, 2.25, 23.61], [-6.36, 3.37, 23.54], [-6.38, 0.17, 24.97], [-4.77, 1.11, 25.21], [-1.59, 2.47, 7.84], [-9.54, 3.36, 7.61], [-3.18, 0.02, 9.17], [-1.59, 1.12, 9.21], [-1.59, 2.26, 10.82], [-3.18, 3.38, 10.8], [-3.18, 0.0, 12.39], [-1.59, 1.12, 12.39], [-1.59, 2.25, 13.98], [-3.18, 3.37, 13.98], [-0.0, 0.0, 15.57], [-1.59, 1.12, 15.57], [-1.59, 2.25, 17.16], [-0.0, 3.37, 17.16], [-3.18, 0.0, 18.75], [-1.59, 1.12, 18.75], [-1.6, 2.25, 20.33], [-3.19, 3.37, 20.34], [-3.19, 0.0, 21.92], [-1.6, 1.12, 21.91], [-1.6, 2.26, 23.51], [-3.19, 3.37, 23.54], [-3.17, 0.17, 24.97], [-1.56, 1.12, 25.07], [-7.95, 2.47, 7.84], [-6.36, 3.36, 7.61], [-9.54, 0.02, 9.17], [-7.95, 1.12, 9.21], [-7.95, 2.26, 10.82], [-9.54, 3.38, 10.8], [0.0, 0.0, 12.39], [-7.95, 1.12, 12.39], [-7.95, 2.25, 13.98], [0.0, 3.37, 13.98], [-6.36, 0.0, 15.57], [-7.95, 1.12, 15.57], [-7.95, 2.25, 17.16], [-6.36, 3.37, 17.16], [0.0, 0.0, 18.75], [-7.95, 1.12, 18.75], [-7.94, 2.25, 20.33], [-0.0, 3.36, 20.31], [-0.0, 0.01, 21.85], [-7.94, 1.13, 21.91], [-7.94, 2.26, 23.52], [-0.0, 3.34, 23.43], [-0.0, 0.2, 24.73], [-7.99, 1.12, 25.07], [-4.77, 1.21, 48.39], [-2.38, 3.46, 46.93], [-4.77, 3.45, 45.59], [-2.38, 1.2, 45.58], [-4.77, 1.21, 44.21], [-2.38, 3.45, 42.9], [-4.76, 1.21, 40.43], [-2.38, 3.45, 39.09], [-4.77, 3.45, 37.72], [-2.38, 1.21, 37.71], [-4.76, 1.21, 36.34], [-2.38, 3.45, 35.0], [-4.76, 1.21, 32.54], [-2.36, 3.46, 31.19], [-4.77, 3.43, 29.94], [-2.33, 1.21, 29.84], [-4.77, 1.18, 28.56], [-2.52, 3.4, 27.39], [-9.53, 1.21, 48.39], [-7.15, 3.46, 46.93], [-0.0, 3.45, 45.59], [-7.15, 1.2, 45.58], [-9.54, 1.21, 44.21], [-7.15, 3.45, 42.9], [-9.53, 1.21, 40.43], [-7.15, 3.45, 39.09], [-9.54, 3.45, 37.72], [-7.15, 1.21, 37.71], [-9.53, 1.21, 36.34], [-7.15, 3.45, 35.0], [-9.53, 1.21, 32.54], [-7.18, 3.46, 31.19], [-9.54, 3.45, 29.7], [-7.21, 1.21, 29.84], [-9.54, 1.21, 28.22], [-7.02, 3.4, 27.38]], "relaxed_positions_A": [[-4.77, 2.47, 7.84], [-3.18, 3.36, 7.61], [-6.36, 0.02, 9.17], [-4.77, 1.12, 9.21], [-4.77, 2.26, 10.82], [-6.36, 3.38, 10.8], [-6.36, 0.0, 12.39], [-4.77, 1.12, 12.39], [-4.77, 2.25, 13.98], [-6.36, 3.37, 13.98], [-3.18, 0.0, 15.57], [-4.77, 1.12, 15.57], [-4.77, 2.25, 17.16], [-3.18, 3.37, 17.16], [-6.36, 0.0, 18.75], [-4.77, 1.12, 18.75], [-4.77, 2.24, 20.35], [-6.35, 3.37, 20.34], [-6.35, 0.0, 21.93], [-4.77, 1.13, 21.96], [-4.77, 2.24, 23.61], [-6.35, 3.36, 23.54], [-6.38, 0.17, 24.98], [-4.77, 1.1, 25.21], [-1.59, 2.47, 7.84], [-9.54, 3.36, 7.61], [-3.18, 0.02, 9.17], [-1.59, 1.12, 9.21], [-1.59, 2.26, 10.82], [-3.18, 3.38, 10.8], [-3.18, 0.0, 12.39], [-1.59, 1.12, 12.39], [-1.59, 2.25, 13.98], [-3.18, 3.37, 13.98], [0.0, 0.0, 15.57], [-1.59, 1.12, 15.57], [-1.59, 2.25, 17.16], [0.0, 3.37, 17.16], [-3.18, 0.0, 18.75], [-1.59, 1.12, 18.75], [-1.6, 2.25, 20.33], [-3.19, 3.37, 20.34], [-3.19, 0.0, 21.93], [-1.6, 1.12, 21.91], [-1.6, 2.26, 23.52], [-3.19, 3.36, 23.54], [-3.16, 0.17, 24.98], [-1.56, 1.13, 25.07], [-7.95, 2.47, 7.84], [-6.36, 3.36, 7.61], [-9.54, 0.02, 9.17], [-7.95, 1.12, 9.21], [-7.95, 2.26, 10.82], [-9.54, 3.38, 10.8], [0.0, 0.0, 12.39], [-7.95, 1.12, 12.39], [-7.95, 2.25, 13.98], [0.0, 3.37, 13.98], [-6.36, 0.0, 15.57], [-7.95, 1.12, 15.57], [-7.95, 2.25, 17.16], [-6.36, 3.37, 17.16], [0.0, 0.0, 18.75], [-7.95, 1.12, 18.75], [-7.94, 2.25, 20.33], [-0.0, 3.36, 20.31], [-0.0, 0.02, 21.86], [-7.94, 1.12, 21.91], [-7.94, 2.26, 23.52], [-0.0, 3.35, 23.44], [-0.0, 0.2, 24.76], [-7.98, 1.13, 25.07], [-4.77, 1.2, 48.46], [-2.38, 3.45, 47.01], [-4.77, 3.45, 45.67], [-2.38, 1.2, 45.65], [-4.77, 1.2, 44.29], [-2.38, 3.45, 42.98], [-4.77, 1.2, 40.51], [-2.38, 3.45, 39.17], [-4.77, 3.45, 37.8], [-2.38, 1.2, 37.79], [-4.77, 1.2, 36.42], [-2.38, 3.45, 35.08], [-4.77, 1.2, 32.61], [-2.36, 3.45, 31.3], [-4.77, 3.43, 29.99], [-2.33, 1.21, 29.91], [-4.77, 1.17, 28.64], [-2.5, 3.39, 27.4], [-9.54, 1.2, 48.46], [-7.15, 3.45, 47.01], [-0.0, 3.45, 45.67], [-7.15, 1.2, 45.65], [-9.54, 1.2, 44.29], [-7.15, 3.45, 42.98], [-9.54, 1.2, 40.51], [-7.15, 3.45, 39.17], [-9.54, 3.45, 37.8], [-7.15, 1.2, 37.79], [-9.54, 1.2, 36.42], [-7.15, 3.45, 35.08], [-9.54, 1.2, 32.61], [-7.17, 3.45, 31.3], [-9.54, 3.44, 29.8], [-7.21, 1.21, 29.91], [-9.54, 1.19, 28.39], [-7.03, 3.39, 27.4]], "largest_force_eV_per_A": 0.044}, "run_times": ["structure search with the learned potential PET-MAD and D3 (108 atoms): 195 s on 16 vCPUs (Intel Xeon).", "r²SCAN+rVV10 potentials and edges of a bulk crystal in our DFT code, 2 runs (2 to 6 atoms): 5 to 6 s each on 16 vCPUs (AMD EPYC, Intel Xeon).", "HSE06 band edges of a bulk crystal in our DFT code, 2 runs (2 to 6 atoms): 4 to 8 s each on 16 vCPUs (AMD EPYC).", "r²SCAN+rVV10 relaxation of a slab in our DFT code, 3 runs (36 to 108 atoms): 33 to 394 s each on 16 vCPUs (AMD EPYC).", "r²SCAN+rVV10 single point of a slab in our DFT code, 3 runs (36 to 108 atoms): 19 to 101 s each on 16 vCPUs (AMD EPYC, Intel Xeon)."]}